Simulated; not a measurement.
{"step": "SiH3N(CH3)2* → N(CH3)2* + SiH3*", "face": "tetragonal MoSi₂(112)", "method": "r²SCAN+rVV10 single points in two plane-wave PAW programs, our DFT code and VASP 6.6.1 (at 600 eV, mostly on its GW or hard potentials, with real-space projectors and from a rough start in RPBE), on a saddle and the minima on its two sides, as rev-vdW-DF2 made them from a learned potential's path. They share the slab of 84 atoms, the k-mesh and the smearing. Both values are without spin, so that they can be compared. rev-vdW-DF2 found no moment at the saddle, though r²SCAN may have a lower, magnetic state. The minima needn't be the lowest states of the reactants and products, and a star marks what is adsorbed. This tests the programs, and says nothing of the functional's own error.", "bonded": {"before": "N to 1 Si", "top": "N to 1 Si; Si to 2 Si", "after": "N to 1 Si; Si to 1 Si"}, "top_above_the_minimum_before_it_eV": {"our DFT code": 0.503, "VASP": 0.511, "difference": "0.008 eV, 1.6% of their mean size"}, "top_above_the_minimum_after_it_eV": {"our DFT code": 1.028, "VASP": 1.037, "difference": "0.009 eV, 0.9% of their mean size"}, "run_times": ["r²SCAN+rVV10 single point on a slab in our DFT code, with a search for lower electronic states, 3 runs (97 atoms): 156 to 201 s each on 16 vCPUs (AMD EPYC)."]}